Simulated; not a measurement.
{"film": "amorphous In–Zn oxide (In:Zn = 1:5)", "defect": "an added N₂ molecule", "series": "N₂ molecules in amorphous In–Zn oxide (In:Zn = 1:5), from site to site", "method": "Plane-wave PAW DFT in our DFT code, at the one k-point (¼, ¼, ¼) and at the film's own fixed lattice. r²SCAN found the structures, with the middle of a smooth cutoff at 330 eV in the searches and then at 540 eV. HSE06, DD-PBE0 and HISS are single points at those structures, at 510 eV. DD-PBE0 has 1/ε∞ = 0.253 of exact exchange, by the film's calculated ε∞, and HISS is a double range-separated hybrid. An even number of electrons was relaxed without spin, and then tested for a lower magnetic state in r²SCAN, but not in the hybrids. \"HSE06, relaxed\" is no single point, but has each structure converged again in HSE06. At each charge DFT relaxed starting structures about the site. Where a first round of those gave a form of the wanted sort, with an even number of electrons, a learned potential proposed more. The lowest form of that sort was taken, which needn't be the lowest in the cell. Where hops were searched, it then settled, step by step, into any lower minimum that it reaches with its charge kept, either over less than 0.2 eV or, if that minimum is no hop away, by a way no higher than its lowest hop. The film wasn't annealed about it. Only whole, neutral N₂ was searched. The first starts lay within about 3.5 Å of the chosen O, and were followed wherever they relaxed to. No dispersion correction was added, which would lower a molecule's energy in the film. Its turning and rattling are treated as harmonic vibrations, which is crude in a wide void. A hop moves the defect by over 1.5 Å, or changes which anions are bonded to each other. It keeps its charge all the way, and in r²SCAN has a barrier back of at least 0.15 eV. Ways on which the charge leaves for a band weren't aimed at, and don't count. A hop may only cross the void that it's in, and leaving that can take several times as much, so the lowest doesn't show how mobile it is. It starts beside its cell's widest void, so the barriers to leaving that are probably higher than those between narrower places. A hop's barrier is r²SCAN's highest saddle over the start, with no zero-point energy or correction for images. Where it has several, those within 0.1 eV of that one were tested too, and some lower ones, as where its prefactor is large. Its rate adds the waiting time over any of them that lengthens the wait by a quarter or more in some method. An untested one may still be the slowest. A rate is along that one way, and counts no time in any minimum but the start. A hop's end may fall further. A single hop may be undone, so these aren't the activation energies of diffusion. Climbing-image nudged elastic bands (NEBs) ran towards the likeliest neighbouring minima. A saddle was sought at each hump, and any that converged was relaxed down both sides, until saddles, or NEBs with no hump, joined the two ends, or a few rounds had run. The lowest hops found are given, with each sort of end in turn. Rates are from harmonic transition-state theory with quantum modes and no thermal expansion, times Skodje and Truhlar's tunnelling factor for a parabolic barrier. A prefactor is one saddle's rate divided by exp(−barrier/kT), so it includes the zero-point energy, which the barrier leaves out. Every method's rate has r²SCAN's prefactor, in which any other mode within 15 cm⁻¹ of zero counts as 15. The modes are the whole cell's, at the lower cutoff. Structures and charges are r²SCAN's. A way that was still unjoined after a few rounds of NEBs was dropped, unless those put it under every joined hop, in which case more were run. In, Ga and Zn count as bonded to O, F or N within 2.65, 2.35 and 2.5 Å, and to Cl within 0.35 more. Two anions are bonded within 2.1 Å, or 2.3 with Cl. A metal's count of O leaves out an added O₂. Its bond to O is broken or made if it passes that length by 0.15 Å on both sides.", "film's_making": "The film is modelled by 6 cubic, periodic and stoichiometric cells of 150 atoms, with no surface and no hydrogen of their own. A learned potential cooled each from a melt, at 30 K/ps from 1,900 to 700 K, at no pressure. Most compositions were cooled more slowly, but those like this one then tend to crystallise. 2 more of this film's cells were dropped for beginning to crystallise. r²SCAN relaxed the cells to zero pressure, though a cube keeps a shear stress of about 1 GPa, and aged them: it put a vacancy (neutral, and +2) or a proton at each O, or a hydride beside each metal atom, relaxed, undid that and relaxed again, and kept any form that was over 0.04 eV lower with no O–O or metal–metal bond. A wider search can still find lower ones. A sputtered or ALD film isn't made so, and its structure may differ.", "known_errors": "At 14 sites of seven such defects in two compositions, r²SCAN's search was repeated with about twice the starts and paths. Two, of F and Cl in an O's place, found lower starts and hadn't ended. Of the others' 14 lowest barriers, eight stayed within 0.05 eV, and six fell, by 3 to 23%, so a lower hop is often missed. Converged again in cells four times as large, in r²SCAN at the lower cutoff, 13 barriers moved by 0.06 eV (root mean square; 4% of their mean), and one of them by about 20%. Another, which moves 26 atoms, didn't converge there. At the same structures, 94 r²SCAN barriers, none of them O₂'s, differed in VASP by 0.05 eV (root mean square; 4% of their mean), and the oxide ion's by 9%. Against the RPA at the same structures, 131 barriers of F, Cl, N₂ and the oxide ion differed by 8% in r²SCAN, 4% in HSE06, 5% in DD-PBE0 and 14% in HISS (root mean squares, over their mean of 1.3 eV). These defects' prefactors weren't tested, and nor was the harmonic approximation.", "lab_check": "We know of no measured barrier or rate that is surely this defect's, so these values are unchecked.", "cell": {"atoms": "In12 Zn60 O78", "side_Å": 12.24, "film's_density_g/cm³": 5.92}, "site": "cell 3, site 132, an O that was chosen beside its cell's widest void", "charges": [{"charge": "0", "start": {"it_is": "an N₂ molecule", "bonds": ["N–N at 1.096 Å"], "its_anions": [{"atom": "N", "its_metals_(and_how_many_O_each_has)": "Zn at 2.26 Å (4 O)", "Bader_charge_e": -0.08}, {"atom": "N", "its_metals_(and_how_many_O_each_has)": "Zn at 2.44 Å (4 O)", "Bader_charge_e": -0.05}]}, "search": "12 relaxations at neighbouring places, 14 NEBs and 11 saddles, some of which may be the same", "hops": [{"hop": "N₂ moves to another place", "its_move_Å": 1.82, "saddles_on_the_way": 1, "film's_change": {"furthest_move": "Zn by 2.38 Å", "move_over_0.5_Å": "5 Zn, 2 N, 1 In and 4 O", "bonds_broken": "1 In–O and 4 Zn–O", "bonds_made": "1 In–O and 6 Zn–O"}, "saddle": {"its_unstable_mode_moves_most": "Zn", "bonds": ["N–N at 1.099 Å"], "its_anions": [{"atom": "N", "its_metals_(and_how_many_O_each_has)": "none", "Bader_charge_e": -0.04}, {"atom": "N", "its_metals_(and_how_many_O_each_has)": "none", "Bader_charge_e": -0.06}], "moving_O's_metals": "Zn at 1.87 Å (3 O), Zn at 1.97 Å (4 O), Zn at 2.04 Å (4 O), Zn at 2.23 Å (5 O)", "atoms_within_3.5_Å_of_the_moving_O_xyz": "O 0.00 0.00 0.00; Zn 0.26 -0.54 -1.78; Zn 1.42 -0.74 1.15; Zn -1.19 -1.38 0.91; Zn -0.12 2.22 0.15; Zn -2.65 0.75 0.10; O 0.16 2.18 -1.75; O -0.51 -0.98 2.63; O 0.81 2.00 1.88; O -1.31 -2.62 -0.61; O 1.17 -2.63 1.12; O -2.12 2.47 0.37; O 1.32 -2.15 -2.09; O -3.14 -0.98 0.46; Zn 0.42 0.56 3.31; Zn 0.54 -3.28 -0.71; Zn 2.15 2.00 -1.80", "imaginary_wavenumber_cm⁻¹": 48}, "end": {"it_is": "an N₂ molecule", "bonds": ["N–N at 1.098 Å"], "its_anions": [{"atom": "N", "its_metals_(and_how_many_O_each_has)": "none", "Bader_charge_e": -0.02}, {"atom": "N", "its_metals_(and_how_many_O_each_has)": "Zn at 2.42 Å (4 O)", "Bader_charge_e": -0.09}]}, "end_over_the_start_eV": {"r²SCAN": 0.68, "HSE06": 0.69, "DD-PBE0": 0.69, "HISS": 0.66, "HSE06, relaxed": 0.69}, "barrier_eV": {"r²SCAN": 1.29, "HSE06": 1.32, "DD-PBE0": 1.32, "HISS": 1.28, "HSE06, relaxed": 1.33}, "barrier's_range_across_methods": {"eV": 0.05, "percent_of_their_mean": 4}, "zero-point_change_eV": 0.0, "rates": {"100 °C": {"prefactor_THz": 18.0, "log10_of_the_rate_per_second": {"r²SCAN": -4.1, "HSE06": -4.6, "DD-PBE0": -4.6, "HISS": -4.0, "HSE06, relaxed": -4.7}, "range_in_decades": 0.7}, "250 °C": {"prefactor_THz": 20.0, "log10_of_the_rate_per_second": {"r²SCAN": 0.9, "HSE06": 0.6, "DD-PBE0": 0.6, "HISS": 1.0, "HSE06, relaxed": 0.5}, "range_in_decades": 0.5}, "400 °C": {"prefactor_THz": 21.0, "log10_of_the_rate_per_second": {"r²SCAN": 3.7, "HSE06": 3.4, "DD-PBE0": 3.4, "HISS": 3.8, "HSE06, relaxed": 3.4}, "range_in_decades": 0.4}}}], "barriers_of_the_other_hops_that_were_found,_in_r²SCAN_at_the_lower_cutoff_eV": [2.6]}], "note_on_the_runs": "A run of rough relaxations has up to four, with the time of all and the steps of the longest.", "run_times": ["rough r²SCAN relaxations of a search, in our DFT code, 3 runs (152 atoms): 636 to 705 s each on 4 vCPUs (AMD EPYC).", "rough r²SCAN bands, with their saddles and descents, in our DFT code, 14 runs (152 atoms): 114 to 3,636 s each on 4 vCPUs (AMD EPYC, Intel Xeon).", "r²SCAN saddle search and single point, in our DFT code (152 atoms): 617 s on 8 vCPUs (Intel Xeon).", "single points in HSE06, DD-PBE0, HISS, with the search for lower states, in our DFT code, 2 runs (152 atoms): 35 to 36 s each on one H100.", "HSE06 saddle search and single point, in our DFT code (152 atoms): 24 s on one H100.", "r²SCAN relaxation and single point, in our DFT code (152 atoms): 178 s on 8 vCPUs (AMD EPYC).", "HSE06 relaxation and single point, in our DFT code (152 atoms): 29 s on one H100.", "the whole cell's rough r²SCAN force constants, by finite differences, in our DFT code, 2 runs (152 atoms): 184 to 224 s each on one H100."]}